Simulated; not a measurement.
{"film": "amorphous In–Ga–Zn oxide (In:Ga:Zn = 3:2:1)", "defect": "an added O₂ molecule", "series": "O₂ molecules in amorphous In–Ga–Zn oxide (In:Ga:Zn = 3:2:1), from site to site", "method": "Plane-wave PAW DFT in our DFT code, at the one k-point (¼, ¼, ¼) and at the film's own fixed lattice. r²SCAN found the structures, with the middle of a smooth cutoff at 330 eV in the searches and then at 540 eV. HSE06, DD-PBE0 and HISS are single points at those structures, at 510 eV. DD-PBE0 has 1/ε∞ = 0.267 of exact exchange, by the film's calculated ε∞, and HISS is a double range-separated hybrid. An even number of electrons was relaxed without spin, and then tested for a lower magnetic state in r²SCAN, but not in the hybrids. \"HSE06, relaxed\" is no single point, but has each structure converged again in HSE06. At each charge DFT relaxed starting structures about the site. Where a first round of those gave a form of the wanted sort, with an even number of electrons, a learned potential proposed more. The lowest form of that sort was taken, which needn't be the lowest in the cell. Where hops were searched, it then settled, step by step, into any lower minimum that it reaches with its charge kept, either over less than 0.2 eV or, if that minimum is no hop away, by a way no higher than its lowest hop. The film wasn't annealed about it. The two added O stay bonded: as a molecule at 0, a superoxide at −1 and a peroxide at −2. Unlike other even forms, the molecule was relaxed with spin, as a triplet, and has to keep at least 1.4 of its spin of 2 on its own atoms. Two separate added O may lie lower, and so may the charge −4, as two oxide ions. The first starts lay within about 3.5 Å of the chosen O, and were followed wherever they relaxed to. No dispersion correction was added, which would lower a molecule's energy in the film. Its turning and rattling are treated as harmonic vibrations, which is crude in a wide void. A hop moves the defect by over 1.5 Å, or changes which anions are bonded to each other. It keeps its charge all the way, and in r²SCAN has a barrier back of at least 0.15 eV. Ways on which the charge leaves for a band weren't aimed at, and don't count. A hop may only cross the void that it's in, and leaving that can take several times as much, so the lowest doesn't show how mobile it is. It starts beside its cell's widest void, so the barriers to leaving that are probably higher than those between narrower places. Only the triplet's moves to other voids were aimed at, and at most sites only to those in which the molecule has at least 1.6 of its spin. That shuts out narrow voids, and any where it shares its spin with the film's O. A way counts if it keeps 1.4 at every minimum, though it may have less at a saddle. Splitting, or bonding to the film's O as a singlet, may be easier. A hop's barrier is r²SCAN's highest saddle over the start, with no zero-point energy or correction for images. Where it has several, those within 0.1 eV of that one were tested too, and some lower ones, as where its prefactor is large. Its rate adds the waiting time over any of them that lengthens the wait by a quarter or more in some method. An untested one may still be the slowest. A rate is along that one way, and counts no time in any minimum but the start. A hop's end may fall further. A single hop may be undone, so these aren't the activation energies of diffusion. Climbing-image nudged elastic bands (NEBs) ran towards the likeliest neighbouring minima. A saddle was sought at each hump, and any that converged was relaxed down both sides, until saddles, or NEBs with no hump, joined the two ends, or a few rounds had run. The lowest hops found are given, with each sort of end in turn. Rates are from harmonic transition-state theory with quantum modes and no thermal expansion, times Skodje and Truhlar's tunnelling factor for a parabolic barrier. A prefactor is one saddle's rate divided by exp(−barrier/kT), so it includes the zero-point energy, which the barrier leaves out. Every method's rate has r²SCAN's prefactor, in which any other mode within 15 cm⁻¹ of zero counts as 15. The modes are the whole cell's, at the lower cutoff. Structures and charges are r²SCAN's. A way that was still unjoined after a few rounds of NEBs was dropped, unless those put it under every joined hop, in which case more were run. In, Ga and Zn count as bonded to O, F or N within 2.65, 2.35 and 2.5 Å, and to Cl within 0.35 more. Two anions are bonded within 2.1 Å, or 2.3 with Cl. A metal's count of O leaves out an added O₂. Its bond to O is broken or made if it passes that length by 0.15 Å on both sides.", "film's_making": "The film is modelled by 8 cubic, periodic and stoichiometric cells of 174 atoms, with no surface and no hydrogen of their own. A learned potential cooled each from a melt, at 10 K/ps from 1,900 to 700 K, at no pressure. r²SCAN relaxed the cells to zero pressure, though a cube keeps a shear stress of about 1 GPa, and aged them: it put a vacancy (neutral, and +2) or a proton at each O, or a hydride beside each metal atom, relaxed, undid that and relaxed again, and kept any form that was over 0.04 eV lower with no O–O or metal–metal bond. A wider search can still find lower ones. A sputtered or ALD film isn't made so, and its structure may differ.", "known_errors": "At 14 sites of seven such defects in two compositions, r²SCAN's search was repeated with about twice the starts and paths. Two, of F and Cl in an O's place, found lower starts and hadn't ended. Of the others' 14 lowest barriers, eight stayed within 0.05 eV, and six fell, by 3 to 23%, so a lower hop is often missed. Converged again in cells four times as large, in r²SCAN at the lower cutoff, 13 barriers moved by 0.06 eV (root mean square; 4% of their mean), and one of them by about 20%. Another, which moves 26 atoms, didn't converge there. At the same structures, 94 r²SCAN barriers, none of them O₂'s, differed in VASP by 0.05 eV (root mean square; 4% of their mean), and the oxide ion's by 9%. Against the RPA at the same structures, 131 barriers of F, Cl, N₂ and the oxide ion differed by 8% in r²SCAN, 4% in HSE06, 5% in DD-PBE0 and 14% in HISS (root mean squares, over their mean of 1.3 eV). These defects' prefactors weren't tested, and nor was the harmonic approximation.", "lab_check": "We know of no measured barrier or rate that is surely this defect's, so these values are unchecked.", "cell": {"atoms": "In36 Ga24 Zn12 O102", "side_Å": 13.07, "film's_density_g/cm³": 6.15}, "site": "cell 1, site 126, an O that was chosen beside its cell's widest void", "charges": [{"charge": "0", "start": {"it_is": "a triplet O₂ molecule", "bonds": ["O–O at 1.217 Å"], "its_anions": [{"atom": "O", "its_metals_(and_how_many_O_each_has)": "none", "Bader_charge_e": -0.02, "spin": 0.93}, {"atom": "O", "its_metals_(and_how_many_O_each_has)": "In at 2.58 Å (4 O)", "Bader_charge_e": -0.17, "spin": 0.79}]}, "other_charges'_lowest_forms,_with_electrons_at_the_conduction_edge": {"−1": {"away_Å": 0.3, "over_this_start,_with_that_move_but_no_barrier_eV": {"r²SCAN": -0.45, "HSE06": -0.64, "DD-PBE0": -1.01, "HISS": -1.06, "HSE06, relaxed": -0.71}}, "−2": {"away_Å": 0.6, "over_this_start,_with_that_move_but_no_barrier_eV": {"r²SCAN": -0.54, "HSE06": -0.94, "DD-PBE0": -1.68, "HISS": -1.83, "HSE06, relaxed": -1.03}}}, "search": "12 relaxations at neighbouring places, 3 NEBs and 2 saddles, some of which may be the same", "hops": [{"hop": "O₂ moves to another place", "its_move_Å": 4.68, "saddles_on_the_way": 1, "film's_change": {"furthest_move": "O by 5.29 Å", "move_over_0.5_Å": "4 O and 1 In", "bonds_broken": "1 In–O", "bonds_made": "2 In–O and 1 Ga–O"}, "saddle": {"its_unstable_mode_moves_most": "O", "bonds": ["O–O at 1.235 Å"], "its_anions": [{"atom": "O", "its_metals_(and_how_many_O_each_has)": "In at 2.38 Å (4 O)", "Bader_charge_e": -0.19, "spin": 0.72}, {"atom": "O", "its_metals_(and_how_many_O_each_has)": "none", "Bader_charge_e": -0.05, "spin": 0.92}], "atoms_within_3.5_Å_of_the_moving_O_xyz": "O 0.00 0.00 0.00; O -1.06 0.45 -0.45; O 0.73 1.98 0.77; O -0.23 -1.96 -1.20; Zn 1.08 -0.76 -2.15; O -1.79 -0.03 1.86; Ga 1.87 1.72 -0.64; Zn -1.00 1.70 1.73; O 0.71 1.14 -2.34; In -2.33 -1.50 -0.92; O 2.68 0.09 -1.17; Ga 0.02 -3.19 0.21", "imaginary_wavenumber_cm⁻¹": 46}, "end": {"it_is": "a triplet O₂ molecule", "bonds": ["O–O at 1.214 Å"], "its_anions": [{"atom": "O", "its_metals_(and_how_many_O_each_has)": "none", "Bader_charge_e": -0.09, "spin": 0.87}, {"atom": "O", "its_metals_(and_how_many_O_each_has)": "Zn at 2.28 Å (4 O)", "Bader_charge_e": -0.08, "spin": 0.89}]}, "end_over_the_start_eV": {"r²SCAN": 0.75, "HSE06": 0.88, "DD-PBE0": 0.9, "HISS": 1.08, "HSE06, relaxed": 0.88}, "barrier_eV": {"r²SCAN": 1.95, "HSE06": 2.13, "DD-PBE0": 2.15, "HISS": 2.37, "HSE06, relaxed": 2.13}, "barrier's_range_across_methods": {"eV": 0.42, "percent_of_their_mean": 19}, "zero-point_change_eV": -0.02, "rates": {"100 °C": {"prefactor_THz": 1.7, "log10_of_the_rate_per_second": {"r²SCAN": -14.2, "HSE06": -16.5, "DD-PBE0": -16.8, "HISS": -19.8, "HSE06, relaxed": -16.6}, "range_in_decades": 5.6}, "250 °C": {"prefactor_THz": 1.4, "log10_of_the_rate_per_second": {"r²SCAN": -6.7, "HSE06": -8.3, "DD-PBE0": -8.5, "HISS": -10.7, "HSE06, relaxed": -8.4}, "range_in_decades": 4.0}, "400 °C": {"prefactor_THz": 1.3, "log10_of_the_rate_per_second": {"r²SCAN": -2.5, "HSE06": -3.8, "DD-PBE0": -4.0, "HISS": -5.6, "HSE06, relaxed": -3.9}, "range_in_decades": 3.1}}}], "notes": ["r²SCAN's search found a way at about 0.78 eV on which its charge or spin doesn't stay in place, and which isn't counted.", "In r²SCAN, HSE06, DD-PBE0, HISS and relaxed HSE06, another charge's lowest form lies under the top of every hop that was found, so it may sooner change its charge in a film that has free electrons. Doing so in place may take more."]}], "note_on_the_runs": "A run of rough relaxations has up to four, with the time of all and the steps of the longest.", "run_times": ["rough r²SCAN relaxations of a search, in our DFT code, 3 runs (176 atoms): 1,269 to 3,450 s each on 8 vCPUs (Intel Xeon).", "rough r²SCAN bands, with their saddles and descents, in our DFT code, 3 runs (176 atoms): 1,452 to 5,948 s each on 8 vCPUs (AMD EPYC, AMD EPYC 9755).", "r²SCAN saddle search and single point, in our DFT code (176 atoms): 785 s on 16 vCPUs (Intel Xeon).", "single points in HSE06, DD-PBE0, HISS, with the search for lower states, in our DFT code, 2 runs (176 atoms): 233 to 375 s each on one H100.", "HSE06 saddle search and single point, in our DFT code (176 atoms): 132 s on one H100.", "r²SCAN relaxation and single point, in our DFT code (176 atoms): 1,238 s on 16 vCPUs (AMD EPYC 9755).", "HSE06 relaxation and single point, in our DFT code (176 atoms): 59 s on one H100.", "the whole cell's rough r²SCAN force constants, by finite differences, in our DFT code, 2 runs (176 atoms): 322 to 375 s each on one H100."]}